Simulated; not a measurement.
{"series": "Ordered monolayers: R = octadecyl; bare CoSi₂(111), ending in a Si–Co–Si trilayer; 3.28 molecules per nm²", "what_changes": "the head", "about": "These values are gathered from the members' own records, and the series may have further members that aren't given here. A pair of members is compared in the methods that have both. The methods disagree on it if two put it in opposite orders, each by more than any stated margin, and it's otherwise too close to tell if one is within that margin. Signs are counted likewise. A percentage is null where the mean size is within the margin. Agreement between methods doesn't show that they're right.", "quantities": [{"quantity": "the energy of the equation, per molecule, in eV", "methods_and_checks": ["Plane-wave PAW DFT in VASP 6.6.1, at 0 K with no vibrations. rev-vdW-DF2 relaxed the structures, and r²SCAN+rVV10, optB88-vdW and BEEF-vdW are single points on those. These calculations missed our marks against measured monolayers, as their changes of work function are off by 69 to 87%, mostly too negative, and their energies are unchecked. A second, harder search of 55 random layers found a packing over 0.1 eV lower for 3 of them, by up to 0.3 eV (16%). It moved their changes of work function, which depend strongly on the packing, by about 0.14 eV (12%) on average, and by up to 1.6 eV."], "members": [{"member": "R–COOH → RCOO* + ½ H₂", "note": "optB88-vdW gave no energy, since one of its runs didn't converge or stopped.", "rev-vdW-DF2": -2.39, "r²SCAN+rVV10": -2.6, "BEEF-vdW": -1.95}, {"member": "R–NH₂ → RNH₂*", "note": "optB88-vdW gave no energy, since one of its runs didn't converge or stopped.", "rev-vdW-DF2": -2.3, "r²SCAN+rVV10": -2.42, "BEEF-vdW": -1.72}, {"member": "R–PO(OH)₂ → RPO₃H* + ½ H₂", "note": "optB88-vdW gave no energy, since one of its runs didn't converge or stopped.", "rev-vdW-DF2": -3.32, "r²SCAN+rVV10": -3.52, "BEEF-vdW": -2.82}, {"member": "R–SH → RS* + ½ H₂", "note": "optB88-vdW gave no energy, since one of its runs didn't converge or stopped.", "rev-vdW-DF2": -2.92, "r²SCAN+rVV10": -3.07, "BEEF-vdW": -2.35}], "agreement": {"margin": 0.1, "all methods": {"on_each_member's_sign": {"agree": 4, "disagree": 0}, "on_each_pair's_order": {"agree": 5, "disagree": 0, "too_close_to_tell": 1}}, "r²SCAN+rVV10 against rev-vdW-DF2": {"on_each_member's_sign": {"agree": 4, "disagree": 0}, "on_each_pair's_order": {"agree": 5, "disagree": 0, "too_close_to_tell": 1}, "mean_difference": -0.17, "mean_absolute_difference_as_percent_of_the_mean_size": 6.2, "mean_absolute_difference_in_changes_between_members_as_percent_of_their_mean_size": 8.9}, "BEEF-vdW against rev-vdW-DF2": {"on_each_member's_sign": {"agree": 4, "disagree": 0}, "on_each_pair's_order": {"agree": 5, "disagree": 0, "too_close_to_tell": 1}, "mean_difference": 0.522, "mean_absolute_difference_as_percent_of_the_mean_size": 19.1, "mean_absolute_difference_in_changes_between_members_as_percent_of_their_mean_size": 13.6}}}, {"quantity": "the change of work function, in eV", "methods_and_checks": ["Plane-wave PAW DFT in VASP 6.6.1, at 0 K with no vibrations. rev-vdW-DF2 relaxed the structures, and r²SCAN+rVV10, optB88-vdW and BEEF-vdW are single points on those. These calculations missed our marks against measured monolayers, as their changes of work function are off by 69 to 87%, mostly too negative, and their energies are unchecked. A second, harder search of 55 random layers found a packing over 0.1 eV lower for 3 of them, by up to 0.3 eV (16%). It moved their changes of work function, which depend strongly on the packing, by about 0.14 eV (12%) on average, and by up to 1.6 eV."], "members": [{"member": "R–COOH → RCOO* + ½ H₂", "note": "optB88-vdW gave no energy, since one of its runs didn't converge or stopped.", "rev-vdW-DF2": -2.23, "r²SCAN+rVV10": -2.45, "BEEF-vdW": -2.2}, {"member": "R–NH₂ → RNH₂*", "note": "optB88-vdW gave no energy, since one of its runs didn't converge or stopped.", "rev-vdW-DF2": -2.76, "r²SCAN+rVV10": -2.91, "BEEF-vdW": -2.79}, {"member": "R–PO(OH)₂ → RPO₃H* + ½ H₂", "note": "optB88-vdW gave no energy, since one of its runs didn't converge or stopped.", "rev-vdW-DF2": -1.2, "r²SCAN+rVV10": -1.33, "BEEF-vdW": -1.18}, {"member": "R–SH → RS* + ½ H₂", "note": "optB88-vdW gave no energy, since one of its runs didn't converge or stopped.", "rev-vdW-DF2": -1.59, "r²SCAN+rVV10": -1.71, "BEEF-vdW": -1.54}], "agreement": {"margin": 0.3, "all methods": {"on_each_member's_sign": {"agree": 4, "disagree": 0}, "on_each_pair's_order": {"agree": 6, "disagree": 0}}, "r²SCAN+rVV10 against rev-vdW-DF2": {"on_each_member's_sign": {"agree": 4, "disagree": 0}, "on_each_pair's_order": {"agree": 6, "disagree": 0}, "mean_difference": -0.155, "mean_absolute_difference_as_percent_of_the_mean_size": 8.0, "mean_absolute_difference_in_changes_between_members_as_percent_of_their_mean_size": 6.0}, "BEEF-vdW against rev-vdW-DF2": {"on_each_member's_sign": {"agree": 4, "disagree": 0}, "on_each_pair's_order": {"agree": 6, "disagree": 0}, "mean_difference": 0.0175, "mean_absolute_difference_as_percent_of_the_mean_size": 1.7, "mean_absolute_difference_in_changes_between_members_as_percent_of_their_mean_size": 4.7}}}]}